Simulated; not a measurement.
{"subject": "a clean grain boundary", "material": "TaN (WC type)", "boundary": "(50-52) twin boundary", "method": "Plane-wave PAW DFT in our DFT code, at 0 K, without vibrations or spin–orbit coupling. The cell is a periodic bicrystal of 104 atoms, with two equivalent boundaries about 13 Å apart. r²SCAN relaxed its atoms (to 0.01 eV/Å, from a shaken start in place of the program's test for saddles) and its third vector, with the other two held at r²SCAN's bulk lattice. The boundary's energy is the bicrystal's excess over the perfect crystal, on the same k-points in the plane. The work of separation is the energy to part one boundary into two faces in the same repeat, so it has no plastic work and no larger reconstruction. The faces are as the cut leaves them, and may keep part of the boundary. r²SCAN relaxed the faces on a coarser mesh, and their energy is on the bicrystal's. The values in PBEsol and RPBE are single points on r²SCAN's structures, scaled evenly to each method's own bulk volume. The bicrystal's mesh has 80 k-points, a Gaussian smearing of 0.15 eV is extrapolated to none, and the smooth cutoff's middle is 510 eV in r²SCAN, 480 eV in PBEsol and 480 eV in RPBE. The search for lower electronic states was on for these energies.", "search": "Potentials only proposed the structures. 4,879 trials, many with annealing, varied the grains' slide and the boundary's number of atoms, in repeats of up to 2 coincidence cells, at the crystal's own composition. Most ran on the learned potential NEP89, and the learned potential PET-MAD ranked the best. The first two searches, which were independent, did not end on the same energy. r²SCAN relaxed 6 candidates, and this is the lowest that ended soundly, or the simplest within 0.003 J/m² plus 0.7% of it. The cut is the weakest that the potential found among 82 flat and wavy ones.", "lab_check": "Our energies of conducting compounds' boundaries have no lab check, as we found no usable measurement.", "our_tests": "These are of samples from all our crystals. Of 62 boundaries searched again, about three times as long and from other seeds, 4 fell by 3 to 5% in energy and no other by over 1%. In 30, grains 1.7 times as thick changed the energy by 1.3% on average (at most 6.5%), and the excess volume by 0.03 Å (10% of its mean). Relaxing 13 again, with no symmetry and the program's own tolerances and test for saddles, left 12 within 0.5%, while one grain of the other transformed. On six, VASP's r²SCAN was within 3% of our DFT code's in the work of separation, and in the energy within 4%, or 0.003 J/m² for a twin of 0.02.", "doubts": ["Its work of separation is an upper bound, as a larger repeat or a further search may find a weaker cut.", "Some of these results are doubtful; see the notes after them."], "geometry": {"relation": "The upper grain is the lower one turned by 180° about the boundary's normal.", "disorientation_deg": 39, "lower_grain's_directions": {"x": "[1-210]", "y": "[10-1-5]"}, "r²SCAN_lattice_constants_A": [2.937, 2.937, 2.885], "in_series": ["twins by 180° on planes through [1-210], at 141° (twice the plane's angle to (0001))"]}, "boundary_energy_J_m2": {"r²SCAN": 2.872, "PBEsol": 2.853, "RPBE": 2.45}, "work_of_separation_J_m2": {"r²SCAN": 3.34, "PBEsol": 3.54, "RPBE": 2.71}, "agreement": "The methods agree on the sign of the boundary's energy, and span 15% of r²SCAN's value. The methods agree on the sign of the work of separation, and span 25% of r²SCAN's value.", "r²SCAN_plain_faces": {"about": "r²SCAN relaxed the perfect crystal's slab, 14 Å thick or more and in its smallest repeat, at the flat cut on this plane that the potential found weakest. Where the grains' planes differ, it's the mean of their two slabs. The work to those faces is the work of that cleaving less the boundary's energy.", "work_of_cleaving_the_perfect_crystal_J_m2": 6.26, "work_of_separation_to_those_faces_J_m2": 3.39}, "r²SCAN_form": {"about": "A bond joins unlike atoms within 2.78 Å, so any between like atoms go uncounted. An atom is disturbed if its nearest shells, of twelve or more atoms, lie, as a root mean square, over a tenth of the shortest bond from their places in either grain. A hole's radius is the distance from its middle to the nearest nucleus. Counts are for one boundary.", "excess_volume_A3_per_A2": 0.64, "repeat_in_coincidence_cells": 1, "repeat's_area_A2": 44.9, "the_boundary's_plane_is": "no mirror or glide plane", "disturbed_atoms_per_nm2": 51.2, "net_bonds_missing_per_nm2": 20.0, "bonds_cut_in_separation_per_nm2": 8.9, "shortest_distances_A": {"bicrystal": {"N–N": 2.65, "N–Ta": 2.01, "Ta–Ta": 2.67}, "bulk": {"N–N": 2.88, "N–Ta": 2.23, "Ta–Ta": 2.88}}, "roomiest_hole's_radius_A": {"bicrystal": 2.55, "bulk": 1.84}}, "r²SCAN_sites": {"about": "The 12 most disturbed of the boundary's unlike sites, and then the bulk's.", "columns": ["element", "height_over_the_boundary_A", "in_each_repeat", "bonds", "shortest_bond_A", "mean_bond_A", "voronoi_volume_A3", "bader_charge_e"], "rows": [["Ta", -1.33, 1, 5, 2.14, 2.22, 12.7, 1.8], ["Ta", 1.42, 1, 5, 2.15, 2.2, 13.7, 1.64], ["Ta", -1.34, 1, 4, 2.11, 2.16, 13.5, 1.03], ["N", 1.53, 1, 5, 2.01, 2.11, 10.0, -1.66], ["N", -0.91, 1, 5, 2.16, 2.23, 11.6, -1.67], ["N", -2.49, 1, 5, 2.11, 2.15, 11.4, -1.69], ["N", 0.8, 1, 5, 2.14, 2.17, 11.1, -1.67], ["N", 1.6, 1, 5, 2.17, 2.19, 11.8, -1.72], ["Ta", 1.06, 1, 4, 2.17, 2.19, 13.7, 1.32], ["N", -0.61, 1, 5, 2.11, 2.17, 11.4, -1.66], ["N", 2.61, 1, 5, 2.17, 2.19, 13.6, -1.67], ["Ta", -1.49, 1, 5, 2.2, 2.23, 14.2, 1.39], ["Ta", "bulk", null, 6, 2.23, 2.23, 10.8, 1.66], ["N", "bulk", null, 6, 2.23, 2.23, 10.8, -1.66]]}, "r²SCAN_other_forms": [{"repeat_in_coincidence_cells": 1, "boundary_energy_J_m2": 3.111, "excess_volume_A3_per_A2": 0.66}, {"repeat_in_coincidence_cells": 2, "boundary_energy_J_m2": 3.139, "excess_volume_A3_per_A2": 0.54}], "r²SCAN_structure": {"about": "The relaxed bicrystal, in Cartesian Å. One boundary lies at z = 13.12, and the other at about 0.", "cell": [[2.937, 0.0, 0.0], [0.0, 15.294, 0.0], [0.0, 0.0, 26.231]], "atoms": ["N 2.20 1.97 0.80", "Ta 0.73 3.57 1.06", "Ta 2.20 9.82 1.42", "N 0.73 8.25 1.53", "N 2.20 14.48 1.60", "Ta 0.73 0.79 1.86", "N 0.73 5.38 2.26", "Ta 2.20 7.06 2.46", "N 2.20 11.65 2.61", "Ta 0.73 13.30 2.74", "N 0.73 2.68 3.10", "Ta 2.20 4.35 3.44", "N 2.20 9.01 3.61", "Ta 0.73 10.64 3.85", "N 0.73 15.25 3.93", "Ta 2.20 1.60 4.33", "N 2.20 6.27 4.55", "Ta 0.73 7.92 4.84", "N 0.73 12.57 4.93", "Ta 2.20 14.19 5.23", "N 2.20 3.52 5.51", "Ta 0.73 5.18 5.82", "N 0.73 9.86 5.93", "Ta 2.20 11.51 6.25", "N 2.20 0.81 6.42", "Ta 0.73 2.45 6.77", "N 0.73 7.11 6.91", "Ta 2.20 8.77 7.19", "N 2.20 13.41 7.36", "Ta 0.73 15.04 7.72", "N 0.73 4.36 7.90", "Ta 2.20 6.02 8.19", "N 2.20 10.74 8.28", "Ta 0.73 12.38 8.68", "N 0.73 1.66 8.88", "Ta 2.20 3.29 9.21", "N 2.20 7.99 9.23", "Ta 0.73 9.64 9.52", "N 0.73 14.28 9.77", "Ta 2.20 0.55 10.18", "N 2.20 5.22 10.27", "Ta 0.73 6.91 10.52", "N 0.73 11.55 10.62", "N 2.20 2.53 11.33", "N 0.73 8.92 11.58", "Ta 0.73 4.20 11.63", "Ta 2.20 10.57 11.77", "Ta 0.73 13.41 11.78", "N 2.20 15.12 12.21", "N 0.73 6.21 12.51", "Ta 0.73 1.42 12.63", "Ta 2.20 7.82 12.79", "N 0.73 13.33 13.92", "Ta 2.20 11.73 14.18", "Ta 0.73 5.47 14.53", "N 2.20 7.05 14.65", "N 0.73 0.82 14.72", "Ta 2.20 14.50 14.98", "N 2.20 9.91 15.38", "Ta 0.73 8.24 15.58", "N 0.73 3.65 15.73", "Ta 2.20 1.99 15.86", "N 2.20 12.62 16.21", "Ta 0.73 10.95 16.56", "N 0.73 6.28 16.72", "Ta 2.20 4.65 16.97", "N 2.20 0.04 17.05", "Ta 0.73 13.69 17.44", "N 0.73 9.03 17.67", "Ta 2.20 7.38 17.96", "N 2.20 2.72 18.04", "Ta 0.73 1.10 18.35", "N 0.73 11.78 18.62", "Ta 2.20 10.12 18.94", "N 2.20 5.43 19.05", "Ta 0.73 3.79 19.36", "N 0.73 14.48 19.54", "Ta 2.20 12.84 19.88", "N 2.20 8.18 20.02", "Ta 0.73 6.53 20.30", "N 0.73 1.88 20.48", "Ta 2.20 0.25 20.83", "N 2.20 10.93 21.02", "Ta 0.73 9.27 21.30", "N 0.73 4.56 21.40", "Ta 2.20 2.91 21.79", "N 2.20 13.63 21.99", "Ta 0.73 12.00 22.32", "N 0.73 7.31 22.35", "Ta 2.20 5.66 22.63", "N 2.20 1.01 22.89", "Ta 0.73 14.74 23.29", "N 0.73 10.08 23.39", "Ta 2.20 8.38 23.64", "N 2.20 3.75 23.74", "N 0.73 12.77 24.44", "N 2.20 6.38 24.70", "Ta 2.20 11.10 24.74", "Ta 0.73 4.73 24.89", "Ta 2.20 1.88 24.90", "N 0.73 0.18 25.32", "N 2.20 9.09 25.62", "Ta 2.20 13.87 25.75", "Ta 0.73 7.48 25.91"]}, "notes_on_the_results": {"doubts": ["Few or none of the search's random starts led straight to this form, so a lower one may well exist.", "In r²SCAN, PBEsol and RPBE the cleaved cell is spin-polarised."]}, "run_times": ["search for the boundary's low forms, on the learned potential NEP89 (in LAMMPS) and the learned potential PET-MAD, 6 runs: 1,064 to 1,610 s each on 16 vCPUs (AMD EPYC).", "r²SCAN relaxation of the bulk, in our DFT code (2 atoms): 33 s on 16 vCPUs (AMD EPYC).", "r²SCAN relaxation of one form of the boundary, with single points of it and of the perfect crystal, in our DFT code, 3 runs (104 atoms): 1,335 to 2,284 s each on 16 vCPUs (Intel Xeon).", "r²SCAN relaxation of one form of the boundary, with single points of it and of the perfect crystal, in our DFT code, 3 runs (204 to 212 atoms): 1,994 to 4,555 s each on 32 vCPUs (AMD EPYC 9755, Intel Xeon).", "r²SCAN single points of the bicrystal and the perfect crystal, in our DFT code (104 atoms): 5,710 s on 32 vCPUs (AMD EPYC 9755).", "search for the weakest cut, on the learned potential PET-MAD (104 atoms): 111 s on 16 vCPUs (AMD EPYC).", "r²SCAN relaxation and single point of the cleaved cell, in our DFT code (104 atoms): 20,957 s on 32 vCPUs (Intel Xeon).", "PBEsol relaxation of the bulk, in our DFT code (2 atoms): 27 s on 16 vCPUs (AMD EPYC).", "PBEsol single points of the bicrystal and the perfect crystal, in our DFT code (54 atoms): 66 s on one H100.", "PBEsol single point of the cleaved cell, in our DFT code (104 atoms): 120 s on one H100.", "RPBE relaxation of the bulk, in our DFT code (2 atoms): 26 s on 16 vCPUs (AMD EPYC).", "RPBE single points of the bicrystal and the perfect crystal, in our DFT code (54 atoms): 70 s on one H100.", "RPBE single point of the cleaved cell, in our DFT code (104 atoms): 126 s on one H100.", "r²SCAN single points of the bicrystal and the perfect crystal, in our DFT code, 2 runs (104 to 212 atoms): 212 to 476 s each on one H100.", "search for the perfect crystal's weakest flat cut, on the learned potential PET-MAD (60 atoms): 31 s on 8 vCPUs (Intel Xeon).", "r²SCAN relaxation and single point of the cleaved cell, in our DFT code (60 atoms): 227 s on one H100."]}